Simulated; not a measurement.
{"formula": "Rb2Pd3ThS6", "space_group": "Fmmm", "property": "Bader charges", "method": {"name": "r²SCAN+rVV10, with Bader's analysis of the density", "program": "our DFT code", "known_error": "In our tests on over 100 crystals, our DFT code's and VASP's mean charges of an element differed by 0.01 e in the median, and by about 0.3 e at most, in perchlorates, where our DFT code's match a calculation with all the electrons."}, "notes": ["A Bader charge is not an oxidation state: in a salt it's usually smaller, and in an alloy it also counts how the atoms share the space.", "Our own script averages the atoms' charges, and gives any maximum of the density on a bond between two like atoms of a non-metal or metalloid to those atoms.", "The values leave out spin–orbit coupling.", "The remaining notes are on the crystal's structure and ground state.", "The gap in r²SCAN+rVV10 is typically 20 to 30% too narrow, by our tests."], "values": {"mean_charges_e": {"Rb": 0.84, "Pd": 0.26, "Th": 2.3, "S": -0.8}, "mean_basin_volumes_Å3": {"Rb": 27.3, "Pd": 19.9, "Th": 20.4, "S": 27.7}}, "structure": {"cell": {"a": 9.881, "b": 14.28, "c": 17.113}, "sites": [["Rb", "8f", 0.25, 0.25, 0.25], ["Rb", "8h", 0, 0.2038, 0], ["Pd", "8g", 0.3196, 0, 0], ["Pd", "16n", 0.1587, 0, 0.1551], ["Th", "8i", 0, 0, 0.3321], ["S", "16m", 0, 0.1129, 0.1961], ["S", "32p", 0.1976, 0.1137, 0.4014]], "relaxed_in": "r²SCAN+rVV10", "starting_structure": "a guess, made by putting other elements into another crystal's structure, and relaxing or resizing it with learned potentials"}, "ground_state": {"method": "r²SCAN+rVV10", "program": "our DFT code", "energy_above_hull_meV_per_atom": 0, "magnetic_order": "none"}, "run_times": {"this_property": ["Our DFT code, r²SCAN+rVV10 single point with Bader charges (24 atoms, 72 k-points): 31 s on 16 vCPUs (Intel Xeon)."]}}